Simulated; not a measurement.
{"material": "Pnma YScO₃(100) on P2₁/c Ca₃WO₆(010)", "family": "junctions of semiconductors and insulators", "design": {"substrate": "Ca3WO6", "film": "YScO3", "fit": 1}, "method": "One abrupt interface between two stoichiometric slabs in vacuum, at 0 K, with the film strained to the substrate. Indices are on the axes of each space group's standard setting. Each crystal was relaxed beforehand in r²SCAN+rVV10 in VASP. The learned potential PET-MAD ranked its faces and endings, and with D3 chose the arrangement, and but for magnetic metals and some other magnets set the film's thinning and inner displacements and each slab's far face, which DFT holds as they are. r²SCAN+rVV10 in our DFT code (PAW, 480 eV, dipole correction) relaxed up to 6 Å on each side of the interface, and the same atoms of each slab alone, for up to three pairs of endings. The values are those of the pair with the highest work of separation less the cost of its two cuts, which is the potential's less what the bare slabs gain in DFT. Band edges are those of the unstrained bulk crystals in HSE06, plus any spin–orbit shift from r²SCAN in VASP, lined up by the atoms' potentials in each slab's middle, and followed to the interface along any field there.", "check_against_measurements": {"summary": "The valence offsets were compared with published measurements on 103 pairs, whatever face was measured, and the conduction offsets on 40, many of them derived from measured gaps. They were 0.91 and 0.93 eV off (root mean square). Half of the valence offsets were within 0.38 eV, but 19 missed by over 1 eV, and the worst by 3.9 eV. Sorted afterwards, those with a face that is said to be made neutral by a partly filled plane, or with a warning of a field, did no better than predicting no change, and those with a gap of over 6 eV were about 1.2 eV off. The work and the dipole are unchecked. About a fifth of the library was added after this comparison: most of its magnets, ordered alloys and semimetals, every crystal of over 24 atoms, and those with Pr, Nd or a noble gas.", "properties": {"valence offset": {"bar": "missed, with a mean error in a change of 0.92 eV, against a bar of 0.35 and 1.76 for predicting no change", "least_change_taken_as_resolved": "0.95 eV"}, "conduction offset": {"bar": "missed, with a mean error in a change of 0.70 eV, against a bar of 0.35 and 1.42 for predicting no change", "least_change_taken_as_resolved": "0.95 eV"}}}, "warnings": ["Nothing tests how far the two crystals would react in time, or whether this interface could be grown. Other faces, endings or oxygen contents can give very different values."], "substrate": {"formula": "Ca3WO6", "space_group": "P2_1/c", "lattice_lengths_A": [5.518, 5.811, 9.664], "face": "(010)", "cells_in_the_ending": 1, "outer_planes_before_relaxing": "O₂, CaO at 1.0 Å, CaW at 1.3 Å, CaO at 1.6 Å", "on_the_relaxed_bare_face": "each element's outermost atom lies at a depth of 0.0 Å for O, 0.7 Å for Ca and 1.2 Å for W", "hse06_gap_eV": 4.62, "r2scan_rvv10_gap_without_spin_orbit_coupling_eV": 3.63, "spin_orbit_coupling_included": true, "bare_ionisation_energy_eV": 7.36, "bare_electron_affinity_eV": 2.74}, "film": {"formula": "YScO3", "space_group": "Pnma", "lattice_lengths_A": [5.715, 7.888, 5.417], "face": "(100)", "cells_in_the_ending": 1, "outer_planes_before_relaxing": "O₂, YO at 0.8 Å, Sc₂ at 1.1 Å, YO at 1.4 Å", "on_the_relaxed_bare_face": "each element's outermost atom lies at a depth of 0.0 Å for O, 0.7 Å for Y and 0.8 Å for Sc", "note": "The lattice lengths are the unstrained crystal's, and the bare levels the strained film's.", "hse06_gap_eV": 6.3, "r2scan_rvv10_gap_without_spin_orbit_coupling_eV": 5.03, "spin_orbit_coupling_included": true, "bare_ionisation_energy_eV": 7.08, "bare_electron_affinity_eV": 0.78}, "fit": "1 cell of YScO₃(100) on 1 of Ca₃WO₆(010), with [001] along [100], in 44.0 Å² and 140 atoms; the film is strained by +2.0% and +0.9% in the plane and −0.9% along its normal", "values": {"valence_offset_eV": 0.52, "conduction_offset_eV": 2.2, "work_of_separation_J_per_m2": 2.78, "shortest_distance_across_A": 2.01, "interface_dipole_eV": 0.24, "alignment": "staggered (type II), with the lower conduction edge in Ca₃WO₆ and the higher valence edge in YScO₃"}, "standard_errors": {}, "definitions": {"valence_offset_eV": "The film's valence edge less the substrate's.", "conduction_offset_eV": "The film's conduction edge less the substrate's.", "work_of_separation_J_per_m2": "The energy to part the interface into two relaxed slabs, with the film still strained.", "shortest_distance_across_A": "The shortest distance between an atom of the substrate and one of the film.", "interface_dipole_eV": "How far joining raises the film's levels against the substrate's, from where a common vacuum level puts them."}, "search": ["the learned potential PET-MAD, with D3's dispersion, relaxed 32 placings of 2 pairs of endings, and has a work of separation of 2.88 J/m² for this one", "Ca₃WO₆ ends, before relaxing and in one cell of its face, in O₂, CaO at 1.0 Å, CaW at 1.3 Å, CaO at 1.6 Å", "YScO₃ ends, before relaxing and in one cell of its face, in O₂, YO at 0.8 Å, Sc₂ at 1.1 Å, YO at 1.4 Å"], "other_endings": ["in the same DFT with Ca₃WO₆ ending in O, O at 0.6 Å, CaO at 1.3 Å, CaW at 1.6 Å (the cut goes through a plane of O₂, and leaves it partly filled, with O), which ranks 0.46 J/m² behind: valence offset +0.48 eV, conduction offset +2.16 eV, dipole +0.14 eV and work of separation 2.36 J/m², with a bare ionisation energy of 7.42 eV for Ca₃WO₆ and Sc–O nearest across (its joined cell's furthest atom, of O, moved 0.47 Å)"], "bonding": "shortest distance across 2.01 Å (O–W, the film's atom first); contacts within 1.17 times their covalent radii and 0.7 Å of both atoms' shortest: O–W 2.3 per nm² at 2.01 Å, Sc–O 4.5 per nm² at 2.03–2.21 Å, O–Ca 9.1 per nm² at 2.21–2.66 Å, Y–O 6.8 per nm² at 2.36–2.61 Å", "structure": {"cell_A": [[5.518, 0.0, 0.0], [-0.049, 7.967, 0.0], [0.0, 0.0, 53.76]], "symbols": "O O Ca O Ca W O Ca O O O O Ca O Ca W O Ca O O O O Ca O Ca W O Ca O O O O Ca O Ca W O Ca O O O O Ca O Ca W O Ca O O O O Ca O Ca W O Ca O O O O Ca O Ca W O Ca O O O O Y O Sc Sc O Y O O O O Y O Sc Sc O Y O O O O Y O Sc Sc O Y O O O O Y O Sc Sc O Y O O O O Y O Sc Sc O Y O O O O Y O Sc Sc O Y O O O O Y O Sc Sc O Y O O", "substrate_atoms": 70, "positions_from_the_learned_potential_A": [[0.61, 3.94, 7.42], [1.23, 0.2, 7.51], [0.15, 5.95, 8.15], [3.31, 1.77, 7.96], [2.67, 3.96, 8.1], [2.68, 0.15, 8.61], [2.41, 6.21, 8.59], [-0.0, 2.08, 8.41], [4.42, 7.69, 9.13], [4.51, 4.57, 9.7], [1.94, 0.57, 10.19], [1.61, 3.69, 10.22], [2.81, 5.79, 10.93], [4.9, 2.21, 10.84], [5.45, 0.04, 11.23], [-0.0, 3.99, 11.19], [0.58, 5.82, 11.5], [2.71, 2.2, 11.66], [3.95, 4.34, 12.3], [3.63, 7.4, 12.53], [0.9, 3.42, 12.84], [1.19, 0.4, 13.12], [5.39, 6.02, 13.79], [3.39, 1.79, 13.83], [2.73, 3.98, 14.14], [2.76, 0.0, 14.14], [2.08, 6.17, 14.45], [0.08, 1.94, 14.49], [4.28, 7.56, 15.15], [4.57, 4.55, 15.44], [1.84, 0.57, 15.74], [1.55, 3.58, 16.03], [2.81, 5.93, 16.7], [4.87, 2.19, 16.73], [0.0, 0.0, 17.04], [-0.02, 3.98, 17.04], [0.6, 5.78, 17.35], [2.65, 2.04, 17.39], [3.92, 4.39, 18.06], [3.63, 7.4, 18.35], [0.9, 3.42, 18.65], [1.19, 0.4, 18.93], [5.39, 6.02, 19.6], [3.39, 1.79, 19.64], [2.73, 3.98, 19.95], [2.76, 0.0, 19.95], [2.08, 6.17, 20.26], [0.08, 1.94, 20.3], [4.28, 7.56, 20.96], [4.57, 4.55, 21.25], [1.85, 0.56, 21.57], [1.53, 3.58, 21.82], [2.8, 5.92, 22.48], [4.87, 2.18, 22.54], [-0.04, 7.96, 22.85], [5.48, 3.98, 22.85], [0.6, 5.77, 23.19], [2.65, 2.07, 23.17], [3.89, 4.37, 23.82], [3.63, 7.37, 24.18], [0.88, 3.4, 24.44], [1.18, 0.41, 24.77], [5.37, 6.0, 25.47], [3.39, 1.77, 25.45], [2.73, 3.98, 25.72], [2.71, 7.97, 25.72], [2.07, 6.19, 26.09], [0.09, 2.01, 26.14], [4.24, 7.56, 26.86], [4.43, 4.64, 26.98], [3.49, 4.13, 46.34], [3.46, 7.84, 46.33], [2.86, 2.01, 45.64], [0.54, 6.0, 45.89], [5.29, 7.87, 45.5], [5.31, 4.12, 45.49], [4.98, 2.01, 45.32], [2.65, 5.98, 45.38], [1.57, 3.45, 44.42], [1.59, 0.57, 44.41], [4.45, 4.52, 43.76], [4.44, 7.48, 43.75], [0.15, 2.0, 43.09], [2.0, 5.99, 43.1], [2.68, 7.96, 42.74], [2.7, 4.02, 42.74], [3.44, 2.01, 42.51], [5.38, 6.0, 42.38], [1.07, 3.45, 41.6], [1.09, 0.56, 41.6], [3.8, 4.54, 41.0], [3.78, 7.44, 41.01], [2.65, 2.01, 40.25], [0.68, 5.99, 40.23], [0.01, 0.02, 39.91], [-0.02, 4.0, 39.91], [4.8, 2.01, 39.59], [2.83, 5.99, 39.57], [1.68, 3.46, 38.82], [1.7, 0.56, 38.81], [4.44, 4.54, 38.17], [4.42, 7.45, 38.17], [0.09, 2.0, 37.41], [2.01, 5.99, 37.4], [2.77, 0.02, 37.08], [2.74, 4.0, 37.08], [3.47, 2.01, 36.75], [5.39, 6.0, 36.74], [1.05, 3.46, 35.98], [1.06, 0.55, 35.98], [3.8, 4.54, 35.34], [3.78, 7.44, 35.34], [2.65, 2.01, 34.58], [0.68, 5.99, 34.57], [0.01, 0.02, 34.25], [-0.02, 4.0, 34.25], [4.8, 2.01, 33.92], [2.83, 5.99, 33.91], [1.68, 3.46, 33.15], [1.7, 0.56, 33.15], [4.42, 4.56, 32.56], [4.43, 7.44, 32.51], [0.1, 2.02, 31.74], [2.02, 6.01, 31.75], [2.79, 0.02, 31.42], [2.74, 4.0, 31.44], [3.47, 2.01, 31.12], [5.39, 5.95, 31.08], [1.03, 3.52, 30.39], [1.12, 0.61, 30.27], [3.83, 4.54, 29.76], [3.83, 7.42, 29.7], [2.68, 2.04, 28.94], [0.7, 6.04, 28.91], [0.01, 0.04, 28.62], [-0.01, 4.01, 28.57], [4.81, 2.0, 28.33], [2.86, 5.91, 28.29], [1.71, 3.52, 27.63], [1.77, 0.54, 27.4]], "relaxed_positions_A": [[0.61, 3.94, 7.42], [1.23, 0.2, 7.51], [0.15, 5.95, 8.15], [3.31, 1.77, 7.96], [2.67, 3.96, 8.1], [2.68, 0.15, 8.61], [2.41, 6.21, 8.59], [-0.0, 2.08, 8.41], [4.42, 7.69, 9.13], [4.51, 4.57, 9.7], [1.94, 0.57, 10.19], [1.61, 3.69, 10.22], [2.81, 5.79, 10.93], [4.9, 2.21, 10.84], [5.45, 0.04, 11.23], [-0.0, 3.99, 11.19], [0.58, 5.82, 11.5], [2.71, 2.2, 11.66], [3.95, 4.34, 12.3], [3.63, 7.4, 12.53], [0.9, 3.42, 12.84], [1.19, 0.4, 13.12], [5.39, 6.02, 13.79], [3.39, 1.79, 13.83], [2.73, 3.98, 14.14], [2.76, 0.0, 14.14], [2.08, 6.17, 14.45], [0.08, 1.94, 14.49], [4.28, 7.56, 15.15], [4.57, 4.55, 15.44], [1.84, 0.57, 15.74], [1.55, 3.58, 16.03], [2.81, 5.93, 16.7], [4.87, 2.19, 16.73], [0.0, 0.0, 17.04], [-0.02, 3.98, 17.04], [0.6, 5.78, 17.35], [2.65, 2.04, 17.39], [3.92, 4.39, 18.06], [3.63, 7.4, 18.35], [0.9, 3.42, 18.65], [1.19, 0.4, 18.93], [5.39, 6.02, 19.6], [3.39, 1.79, 19.64], [2.73, 3.98, 19.95], [2.76, 0.0, 19.95], [2.08, 6.17, 20.26], [0.08, 1.94, 20.3], [4.28, 7.56, 20.96], [4.57, 4.55, 21.25], [1.84, 0.56, 21.56], [1.54, 3.58, 21.82], [2.8, 5.91, 22.49], [4.87, 2.17, 22.53], [-0.05, 7.96, 22.86], [5.49, 3.98, 22.86], [0.6, 5.77, 23.19], [2.66, 2.08, 23.17], [3.89, 4.35, 23.82], [3.63, 7.36, 24.19], [0.89, 3.39, 24.43], [1.18, 0.41, 24.77], [5.38, 6.01, 25.48], [3.39, 1.76, 25.45], [2.73, 3.98, 25.73], [2.71, 7.96, 25.73], [2.08, 6.18, 26.09], [0.09, 2.01, 26.15], [4.25, 7.56, 26.85], [4.44, 4.65, 26.98], [3.49, 4.13, 46.35], [3.47, 7.83, 46.34], [2.86, 2.0, 45.65], [0.55, 5.99, 45.9], [5.29, 7.86, 45.51], [5.31, 4.12, 45.51], [4.98, 2.01, 45.33], [2.65, 5.98, 45.39], [1.58, 3.45, 44.43], [1.59, 0.57, 44.42], [4.46, 4.52, 43.77], [4.45, 7.48, 43.76], [0.15, 2.0, 43.1], [2.01, 5.99, 43.12], [2.69, 7.96, 42.75], [2.71, 4.02, 42.76], [3.45, 2.01, 42.52], [5.39, 6.0, 42.39], [1.08, 3.44, 41.61], [1.1, 0.56, 41.61], [3.8, 4.54, 41.02], [3.79, 7.44, 41.02], [2.66, 2.01, 40.26], [0.69, 5.99, 40.25], [0.01, 0.01, 39.92], [-0.01, 4.0, 39.92], [4.8, 2.0, 39.6], [2.83, 5.99, 39.59], [1.69, 3.46, 38.83], [1.71, 0.56, 38.83], [4.44, 4.54, 38.19], [4.43, 7.44, 38.18], [0.1, 2.0, 37.43], [2.02, 5.99, 37.41], [2.77, 0.01, 37.09], [2.75, 4.0, 37.09], [3.47, 2.01, 36.77], [5.4, 5.99, 36.75], [1.05, 3.46, 35.99], [1.07, 0.55, 36.0], [3.8, 4.54, 35.35], [3.79, 7.44, 35.35], [2.66, 2.01, 34.59], [0.69, 5.99, 34.58], [0.01, 0.01, 34.26], [-0.01, 4.0, 34.26], [4.8, 2.0, 33.93], [2.83, 5.99, 33.92], [1.69, 3.46, 33.16], [1.71, 0.56, 33.16], [4.43, 4.55, 32.56], [4.44, 7.44, 32.51], [0.11, 2.01, 31.76], [2.03, 6.01, 31.75], [2.79, 0.02, 31.43], [2.74, 4.0, 31.46], [3.47, 2.01, 31.13], [5.4, 5.95, 31.09], [1.03, 3.52, 30.39], [1.12, 0.61, 30.28], [3.83, 4.53, 29.76], [3.83, 7.42, 29.7], [2.68, 2.05, 28.96], [0.7, 6.04, 28.91], [0.01, 0.04, 28.63], [-0.01, 4.0, 28.58], [4.81, 1.99, 28.33], [2.86, 5.9, 28.3], [1.71, 3.51, 27.63], [1.78, 0.54, 27.4]], "largest_force_eV_per_A": 0.033}, "run_times": ["structure search with the learned potential PET-MAD and D3 (140 atoms): 236 s on 16 vCPUs (Intel Xeon).", "r²SCAN+rVV10 potentials and edges of a bulk crystal in our DFT code, 2 runs (20 atoms): 10 to 13 s each on 16 vCPUs (AMD EPYC, Intel Xeon).", "HSE06 band edges of a bulk crystal in our DFT code, 2 runs (20 atoms): 14 s each on 60 vCPUs (AMD EPYC, Intel Xeon).", "r²SCAN+rVV10 relaxation of a slab in our DFT code, 5 runs (70 to 140 atoms): 49 to 355 s each on 16 vCPUs (AMD EPYC, Intel Xeon).", "r²SCAN+rVV10 single point of a slab in our DFT code, 5 runs (70 to 140 atoms): 49 to 225 s each on 16 vCPUs (AMD EPYC, Intel Xeon)."]}